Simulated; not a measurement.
{"material": "Fm-3m Th(100) on Pnnm In₄Se₃(100)", "family": "metals on semiconductors and insulators", "design": {"substrate": "In4Se3", "film": "Th", "fit": 1}, "method": "One abrupt interface between two stoichiometric slabs in vacuum, at 0 K, with the film strained to the substrate. Indices are on the axes of each space group's standard setting. Each crystal was relaxed beforehand in r²SCAN+rVV10 in VASP. The learned potential PET-MAD ranked its faces and endings, and with D3 chose the arrangement, and but for magnetic metals and some other magnets set the film's thinning and inner displacements and each slab's far face, which DFT holds as they are. r²SCAN+rVV10 in our DFT code (PAW, 480 eV, dipole correction) relaxed up to 6 Å on each side of the interface, and the same atoms of each slab alone, for up to three pairs of endings. The values are those of the pair with the highest work of separation less the cost of its two cuts, which is the potential's less what the bare slabs gain in DFT. Band edges are those of the unstrained bulk crystals in HSE06, plus any spin–orbit shift from r²SCAN in VASP, lined up by the atoms' potentials in each slab's middle, and followed to the interface along any field there.", "check_against_measurements": {"summary": "The barriers were compared with published measurements on 249 pairs, whatever face was measured and with a pair's two barriers related by its measured gap, and were 0.45 eV off for electrons and 0.53 for holes (root mean square), with the largest misses on wide gaps. Their differences between two substrates under one metal beat predicting none, though for electrons only narrowly without the gaps of over 5 eV, but those between two metals on one substrate didn't: they were 0.44 eV off against 0.38, though 70% of those measured at 0.2 eV or more had the right sign. The works were compared with those of 62 pairs, mostly from liquid drops on ceramics or glass and then raised by 28% (the median by which the solid metals' calculated surface energies exceed their liquids' measured surface tensions), and were 0.76 J/m² too high on average, most of all on nitrides, SiC and diamond, and their differences were worse than predicting none (1.04 against 0.54 J/m²). The dipole is unchecked. Where two metals' barriers were calculated to differ by 0.65 eV or more, the measured difference was typically a third of that, so a ranking of metals is the calculation's, and may not hold in real contacts. The 25 electron barriers that were calculated at 0.6 eV or less, with 1.5 eV or more for holes, were 0.5 eV too low on average. About a fifth of the library was added after this comparison: most of its magnets, ordered alloys and semimetals, every crystal of over 24 atoms, and those with Pr, Nd or a noble gas. Eleven electron barriers with those metals, seven of them Cr's, were then 0.77 eV off, or 0.43 without Cr on BN, which was 2.2 eV too low. Three more were stopped unfinished.", "properties": {"electron barrier": {"bar": "missed, with an error in a change of substrate of 0.63 eV, against a bar of 0.40 and 1.31 for predicting no change", "least_change_taken_as_resolved": "0.65 eV"}, "hole barrier": {"bar": "missed, with an error in a change of substrate of 0.80 eV, against a bar of 0.40 and 1.71 for predicting no change", "least_change_taken_as_resolved": "0.8 eV"}}, "failed": {"a barrier's change between two metals on one substrate": "an error of 0.44 eV, against a bar of 0.40 and 0.38 for predicting no change", "work of separation": "an error in a change of 1.04 J/m², against a bar of 0.45 and 0.54 for predicting no change"}}, "known_limit": "Against measurements of liquid metals on crystals with a gap, this method's works of separation did worse than predicting no change. They are those of ideal, clean faces, and can be many times the measured ones, above all on diamond, SiC and nitrides.", "warnings": ["Only those faces of In₄Se₃ that have small cells were tried, so it may have one of lower energy.", "Nothing tests how far the two crystals would react in time, or whether this interface could be grown. Other faces, endings or oxygen contents can give very different values."], "caution": "Some of these results are doubtful; see the notes after them.", "substrate": {"formula": "In4Se3", "space_group": "Pnnm", "lattice_lengths_A": [12.372, 15.444, 4.085], "face": "(100)", "cells_in_the_ending": 1, "outer_planes_before_relaxing": "In₂Se₃, In at 0.7 Å, In at 1.7 Å, In at 2.3 Å", "on_the_relaxed_bare_face": "each element's outermost atom lies at a depth of 0.0 Å for Se and 1.1 Å for In", "hse06_gap_eV": 0.62, "r2scan_rvv10_gap_without_spin_orbit_coupling_eV": 0.45, "spin_orbit_coupling_included": true, "bare_ionisation_energy_eV": 5.56, "bare_electron_affinity_eV": 4.93}, "film": {"formula": "Th", "space_group": "Fm-3m", "lattice_lengths_A": [5.022, 5.022, 5.022], "face": "(100)", "cells_in_the_ending": 1, "outer_planes_before_relaxing": "Th, Th at 2.5 Å", "note": "The lattice lengths are the unstrained crystal's, and the bare levels the strained film's.", "bare_work_function_eV": 3.57}, "fit": "10 cells of Th(100) on 2 of In₄Se₃(100), with [01-3] along [001], in 126.2 Å² and 162 atoms; the film is strained by +2.9% and −2.8% in the plane and −0.1% along its normal", "values": {"electron_barrier_eV": -0.19, "hole_barrier_eV": 0.81, "work_of_separation_J_per_m2": 2.27, "shortest_distance_across_A": 2.84, "interface_dipole_eV": -1.17}, "standard_errors": {"electron_barrier_eV": 0.2, "hole_barrier_eV": 0.2, "interface_dipole_eV": 0.2}, "definitions": {"electron_barrier_eV": "The substrate's conduction edge less the Fermi level.", "hole_barrier_eV": "The Fermi level less the substrate's valence edge.", "work_of_separation_J_per_m2": "The energy to part the interface into two relaxed slabs, with the film still strained.", "shortest_distance_across_A": "The shortest distance between an atom of the substrate and one of the film.", "interface_dipole_eV": "How far joining raises the film's levels against the substrate's, from where a common vacuum level puts them.", "standard_errors": "Rough allowances for tied endings, a field in a slab, charge in r²SCAN's bands or a semimetal's gap on the k-mesh. They aren't statistical, and leave out the method's own error."}, "search": ["the learned potential PET-MAD, with D3's dispersion, relaxed 30 placings of 3 pairs of endings, and has a work of separation of 2.33 J/m² for this one", "In₄Se₃ ends, before relaxing and in one cell of its face, in In₂Se₃, In at 0.7 Å, In at 1.7 Å, In at 2.3 Å"], "other_endings": ["in the same DFT with In₄Se₃ ending in In, In at 1.6 Å, In₂Se₃ at 2.2 Å, which ranks 0.29 J/m² behind: electron barrier 0.03 eV, hole barrier 0.59 eV, dipole −0.45 eV and work of separation 1.96 J/m², with a bare ionisation energy of 4.62 eV for In₄Se₃ and Th–Se nearest across (its joined cell's furthest atom, of Se, moved 2.32 Å; less sure, for charge in r²SCAN's own bands, a rearranged joined cell, a rearranged bare slab, the start of a reaction or of mixing and an unsettled relaxation)", "in the same DFT with In₄Se₃ ending in In, In at 1.0 Å, In₂Se₃ at 1.5 Å, which ranks 0.33 J/m² behind: electron barrier −0.08 eV, hole barrier 0.70 eV, dipole −0.17 eV and work of separation 1.92 J/m², with a bare ionisation energy of 4.44 eV for In₄Se₃ and Th–Se nearest across (its joined cell's furthest atom, of In, moved 2.46 Å; less sure, for charge in r²SCAN's own bands, a negative barrier, a rearranged joined cell, a rearranged bare slab and a slab that may have changed form)"], "bonding": "shortest distance across 2.84 Å (Th–Se, the film's atom first); contacts within 1.17 times their covalent radii and 0.7 Å of both atoms' shortest: Th–Se 19.8 per nm² at 2.84–3.49 Å, Th–In 11.1 per nm² at 3.18–3.62 Å", "structure": {"cell_A": [[8.17, 0.0, 0.0], [0.0, 15.444, 0.0], [0.0, 0.0, 50.4]], "symbols": "In Se Se In Se In In In In Se In Se Se In In Se Se In Se In In In In Se In Se Se In In Se Se In Se In In In In Se In Se Se In In Se Se In Se In In In In Se In Se Se In In Se Se In Se In In In In Se In Se Se In In Se Se In Se In In In In Se In Se Se In In Se Se In Se In In In In Se In Se Se In In Se Se In Se In In In In Se In Se Se In Th Th Th Th Th Th Th Th Th Th Th Th Th Th Th Th Th Th Th Th Th Th Th Th Th Th Th Th Th Th Th Th Th Th Th Th Th Th Th Th Th Th Th Th Th Th Th Th Th Th", "substrate_atoms": 112, "positions_from_the_learned_potential_A": [[2.03, 2.58, 8.76], [8.08, 6.53, 8.11], [0.02, 1.39, 7.67], [1.95, 8.13, 8.75], [8.15, 11.86, 8.16], [2.81, 14.41, 8.95], [2.02, 10.87, 9.5], [2.53, 5.05, 10.0], [2.16, 1.52, 11.56], [0.1, 3.61, 11.81], [2.01, 7.14, 11.86], [0.01, 13.98, 11.92], [8.16, 8.81, 12.03], [2.04, 12.16, 12.0], [0.0, 4.47, 14.25], [2.04, 1.13, 14.31], [2.04, 6.22, 14.37], [0.0, 14.91, 14.46], [2.04, 11.25, 14.52], [0.0, 8.86, 14.94], [0.0, 12.55, 15.92], [0.0, 2.89, 16.56], [0.0, 6.58, 17.54], [2.04, 4.19, 17.96], [0.0, 0.54, 18.02], [2.04, 9.22, 18.11], [2.04, 14.31, 18.17], [0.0, 10.98, 18.23], [2.04, 3.26, 20.44], [0.0, 6.59, 20.5], [0.0, 1.5, 20.56], [2.04, 8.26, 20.65], [0.0, 11.92, 20.71], [2.04, 14.3, 21.12], [2.04, 10.61, 22.11], [2.04, 4.83, 22.74], [2.04, 1.14, 23.73], [0.0, 3.53, 24.15], [2.04, 7.19, 24.21], [0.0, 13.95, 24.29], [0.0, 8.86, 24.36], [2.04, 12.19, 24.42], [8.16, 4.56, 26.6], [2.01, 0.92, 26.71], [2.08, 6.21, 26.75], [8.14, 14.52, 26.94], [2.07, 11.49, 26.96], [0.01, 9.53, 27.03], [8.07, 12.71, 29.12], [8.15, 2.32, 28.22], [1.35, 8.03, 29.13], [2.07, 4.93, 31.14], [0.78, 1.95, 30.85], [4.04, 8.57, 32.12], [2.07, 13.37, 31.26], [0.24, 10.34, 30.75], [6.11, 2.58, 8.76], [4.0, 6.53, 8.11], [4.1, 1.39, 7.67], [6.04, 8.13, 8.75], [4.06, 11.86, 8.16], [6.89, 14.41, 8.95], [6.1, 10.87, 9.5], [6.62, 5.05, 10.0], [6.24, 1.52, 11.56], [4.19, 3.61, 11.81], [6.09, 7.14, 11.86], [4.1, 13.98, 11.92], [4.07, 8.81, 12.03], [6.13, 12.16, 12.0], [4.09, 4.47, 14.25], [6.13, 1.13, 14.31], [6.13, 6.22, 14.37], [4.09, 14.91, 14.46], [6.13, 11.25, 14.52], [4.09, 8.86, 14.94], [4.09, 12.55, 15.92], [4.09, 2.89, 16.56], [4.09, 6.58, 17.54], [6.13, 4.19, 17.96], [4.09, 0.54, 18.02], [6.13, 9.22, 18.11], [6.13, 14.31, 18.17], [4.09, 10.98, 18.23], [6.13, 3.26, 20.44], [4.09, 6.59, 20.5], [4.09, 1.5, 20.56], [6.13, 8.26, 20.65], [4.09, 11.92, 20.71], [6.13, 14.3, 21.12], [6.13, 10.61, 22.11], [6.13, 4.83, 22.74], [6.13, 1.14, 23.73], [4.09, 3.53, 24.15], [6.13, 7.19, 24.21], [4.09, 13.95, 24.29], [4.09, 8.86, 24.36], [6.13, 12.19, 24.42], [4.14, 4.47, 26.64], [6.13, 0.96, 26.87], [6.13, 6.29, 26.77], [3.93, 14.34, 26.94], [6.14, 11.31, 26.92], [4.03, 9.51, 27.14], [4.71, 13.7, 29.57], [4.05, 2.25, 28.35], [4.36, 7.17, 29.2], [5.52, 3.31, 31.17], [3.65, 0.81, 30.76], [7.04, 6.87, 31.57], [7.22, 14.93, 31.39], [5.57, 11.28, 30.87], [1.39, 15.4, 42.73], [3.85, 0.73, 40.41], [1.4, 15.4, 38.07], [3.84, 0.66, 35.75], [1.41, 15.41, 33.34], [3.02, 3.05, 42.73], [5.48, 3.82, 40.41], [3.03, 3.04, 38.07], [5.48, 3.89, 35.67], [3.04, 2.91, 33.27], [6.29, 1.5, 42.73], [0.58, 2.28, 40.41], [6.3, 1.5, 38.07], [0.6, 2.32, 35.77], [6.27, 1.44, 33.34], [1.39, 7.68, 42.73], [3.85, 8.46, 40.41], [1.4, 7.68, 38.07], [3.87, 8.38, 35.39], [1.42, 7.59, 32.52], [4.65, 6.14, 42.73], [7.12, 6.91, 40.41], [4.67, 6.13, 38.07], [7.12, 6.84, 35.54], [4.59, 5.75, 32.43], [7.92, 4.59, 42.73], [2.22, 5.37, 40.41], [7.94, 4.59, 38.07], [2.19, 5.45, 35.59], [7.93, 4.36, 32.95], [3.02, 10.77, 42.73], [5.48, 11.55, 40.41], [3.03, 10.77, 38.07], [5.33, 11.58, 35.6], [2.8, 11.05, 32.88], [6.29, 9.23, 42.73], [0.58, 10.0, 40.41], [6.3, 9.22, 38.07], [0.72, 9.9, 35.61], [6.54, 9.35, 33.29], [4.65, 13.86, 42.73], [7.12, 14.63, 40.41], [4.67, 13.86, 38.07], [7.02, 14.64, 35.79], [4.66, 13.96, 32.9], [7.92, 12.32, 42.73], [2.22, 13.09, 40.41], [7.94, 12.31, 38.07], [2.22, 13.08, 35.74], [7.86, 12.59, 33.24]], "relaxed_positions_A": [[2.03, 2.58, 8.76], [8.08, 6.53, 8.11], [0.02, 1.39, 7.67], [1.95, 8.13, 8.75], [8.15, 11.86, 8.16], [2.81, 14.41, 8.95], [2.02, 10.87, 9.5], [2.53, 5.05, 10.0], [2.16, 1.52, 11.56], [0.1, 3.61, 11.81], [2.01, 7.14, 11.86], [0.01, 13.98, 11.92], [8.16, 8.81, 12.03], [2.04, 12.16, 12.0], [0.0, 4.47, 14.25], [2.04, 1.13, 14.31], [2.04, 6.22, 14.37], [0.0, 14.91, 14.46], [2.04, 11.25, 14.52], [0.0, 8.86, 14.94], [0.0, 12.55, 15.92], [0.0, 2.89, 16.56], [0.0, 6.58, 17.54], [2.04, 4.19, 17.96], [0.0, 0.54, 18.02], [2.04, 9.22, 18.11], [2.04, 14.31, 18.17], [0.0, 10.98, 18.23], [2.04, 3.26, 20.44], [0.0, 6.59, 20.5], [0.0, 1.5, 20.56], [2.04, 8.26, 20.65], [0.0, 11.92, 20.71], [2.04, 14.3, 21.12], [2.04, 10.61, 22.11], [2.04, 4.83, 22.74], [2.04, 1.14, 23.73], [0.0, 3.53, 24.15], [2.04, 7.19, 24.21], [0.0, 13.95, 24.29], [0.0, 8.86, 24.36], [2.04, 12.19, 24.42], [8.15, 4.56, 26.62], [2.0, 0.98, 26.67], [2.08, 6.21, 26.73], [8.13, 14.56, 26.95], [2.07, 11.49, 26.93], [0.03, 9.49, 27.05], [7.97, 12.67, 29.07], [8.14, 2.32, 28.25], [1.29, 8.11, 29.28], [2.11, 5.08, 31.41], [0.71, 1.84, 30.89], [3.83, 8.49, 32.07], [2.14, 13.15, 31.26], [0.24, 10.39, 30.82], [6.11, 2.58, 8.76], [4.0, 6.53, 8.11], [4.1, 1.39, 7.67], [6.04, 8.13, 8.75], [4.06, 11.86, 8.16], [6.89, 14.41, 8.95], [6.1, 10.87, 9.5], [6.62, 5.05, 10.0], [6.24, 1.52, 11.56], [4.19, 3.61, 11.81], [6.09, 7.14, 11.86], [4.1, 13.98, 11.92], [4.07, 8.81, 12.03], [6.13, 12.16, 12.0], [4.09, 4.47, 14.25], [6.13, 1.13, 14.31], [6.13, 6.22, 14.37], [4.09, 14.91, 14.46], [6.13, 11.25, 14.52], [4.09, 8.86, 14.94], [4.09, 12.55, 15.92], [4.09, 2.89, 16.56], [4.09, 6.58, 17.54], [6.13, 4.19, 17.96], [4.09, 0.54, 18.02], [6.13, 9.22, 18.11], [6.13, 14.31, 18.17], [4.09, 10.98, 18.23], [6.13, 3.26, 20.44], [4.09, 6.59, 20.5], [4.09, 1.5, 20.56], [6.13, 8.26, 20.65], [4.09, 11.92, 20.71], [6.13, 14.3, 21.12], [6.13, 10.61, 22.11], [6.13, 4.83, 22.74], [6.13, 1.14, 23.73], [4.09, 3.53, 24.15], [6.13, 7.19, 24.21], [4.09, 13.95, 24.29], [4.09, 8.86, 24.36], [6.13, 12.19, 24.42], [4.12, 4.46, 26.65], [6.12, 1.02, 26.8], [6.12, 6.29, 26.76], [3.92, 14.38, 26.96], [6.15, 11.29, 26.89], [4.02, 9.49, 27.18], [4.71, 13.72, 29.59], [4.06, 2.28, 28.46], [4.23, 7.11, 29.2], [5.5, 3.4, 31.22], [3.58, 0.7, 30.76], [7.04, 6.88, 31.36], [7.21, 14.8, 31.29], [5.55, 11.27, 30.78], [1.34, 15.35, 42.89], [3.81, 0.68, 40.57], [1.36, 15.34, 38.23], [3.84, 0.66, 35.81], [1.42, 15.24, 33.29], [2.98, 2.99, 42.89], [5.44, 3.77, 40.57], [2.99, 2.99, 38.23], [5.43, 3.81, 35.75], [3.02, 2.83, 33.2], [6.25, 1.45, 42.89], [0.54, 2.22, 40.57], [6.26, 1.44, 38.23], [0.53, 2.2, 35.81], [6.29, 1.38, 33.25], [1.34, 7.62, 42.89], [3.81, 8.4, 40.57], [1.36, 7.62, 38.23], [3.8, 8.31, 35.55], [1.24, 7.64, 32.83], [4.61, 6.08, 42.89], [7.08, 6.86, 40.57], [4.63, 6.08, 38.23], [7.08, 6.84, 35.69], [4.67, 5.82, 32.64], [7.88, 4.54, 42.89], [2.17, 5.31, 40.57], [7.9, 4.53, 38.23], [2.15, 5.3, 35.73], [7.89, 4.36, 32.95], [2.98, 10.71, 42.89], [5.44, 11.49, 40.57], [2.99, 10.71, 38.23], [5.39, 11.48, 35.75], [2.82, 10.97, 33.07], [6.25, 9.17, 42.89], [0.54, 9.94, 40.57], [6.26, 9.17, 38.23], [0.59, 9.95, 35.75], [6.35, 9.34, 33.18], [4.61, 13.8, 42.89], [7.08, 14.58, 40.57], [4.63, 13.8, 38.23], [7.03, 14.54, 35.83], [4.66, 13.89, 32.99], [7.88, 12.26, 42.89], [2.17, 13.03, 40.57], [7.9, 12.25, 38.23], [2.24, 13.07, 35.82], [7.8, 12.51, 33.31]], "largest_force_eV_per_A": 0.076}, "notes_on_the_results": {"warnings": ["The Fermi level has reached r²SCAN's own conduction band, whose carriers hold it back, so the barriers are less sure. The edges are read just behind the relaxed atoms.", "A negative barrier's size isn't reliable, since the edges were corrected after the charge had settled, and the k-mesh misses the band's extremum. It means that there is little or no barrier, and that the other is about the gap.", "The joined cell has rearranged, moving an atom of Se in In₄Se₃ by 2.7 Å, and another search could end elsewhere.", "The crystals have begun to react or mix, and the values include that. These atoms have lost at least half of their shortest bonds to their own crystal, and are bonded to the other: 4 Se of In₄Se₃ (from In to Th)."]}, "run_times": ["structure search with the learned potential PET-MAD and D3 (162 atoms): 493 s on 16 vCPUs (AMD EPYC).", "r²SCAN+rVV10 potentials and edges of a bulk crystal in our DFT code (28 atoms): 11 s on 16 vCPUs (AMD EPYC).", "HSE06 band edges of a bulk crystal in our DFT code (28 atoms): 13 s on 60 vCPUs (AMD EPYC).", "r²SCAN+rVV10 relaxation of a slab in our DFT code, 9 runs (112 to 162 atoms): 224 to 4,273 s each on 16 vCPUs (AMD EPYC, Intel Xeon).", "r²SCAN+rVV10 single point of a slab in our DFT code, 3 runs (162 atoms): 262 to 1,009 s each on 60 vCPUs (AMD EPYC, Intel Xeon).", "r²SCAN+rVV10 single point of a slab in our DFT code, 3 runs (112 atoms): 236 to 310 s each on 16 vCPUs (AMD EPYC).", "r²SCAN+rVV10 relaxation of a slab in our DFT code (50 atoms): 221 s on 16 vCPUs (AMD EPYC).", "r²SCAN+rVV10 single point of a slab in our DFT code (50 atoms): 214 s on 16 vCPUs (Intel Xeon)."]}